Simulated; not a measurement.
{"title": "Ordered monolayers of R–SO₃H (R = octadecyl) on bare Al(111)", "method": "Plane-wave PAW DFT in VASP 6.6.1, at 0 K with no vibrations. rev-vdW-DF2 relaxed the structures, and r²SCAN+rVV10, optB88-vdW and BEEF-vdW are single points on those. The three vdW-DFs use VASP's recommended PAW datasets at 500 eV, and r²SCAN+rVV10 harder ones at 600 eV. The single points have real-space projectors, a dipole correction and on a metal a finer mesh of k-points than the relaxations. Smearing is Gaussian, of 0.15 eV on a metal and otherwise 0.03, and energies are extrapolated to none. At each density, rigid molecules with extended chains were packed from random starts, the learned potential PET-MAD-S with D3 relaxed and varied the best of those, and DFT relaxed the lowest few. The free molecule is the lowest of up to four conformers, with its chain extended.", "known_errors": "This kind of calculation missed our marks against measured monolayers, each of which was compared at its measured density, or else at the one with the lowest energy per molecule. For 33 layers the change of work function was off by 0.5 to 0.6 eV (69 to 87%, by the functional), mostly too negative, which is about as poor as guessing one value. Only 8 of those were measured from a clean face, and there rev-vdW-DF2 was off by 0.4 eV (56%). The tilts of 22 were off by 23° (109%), mostly too large. The thicknesses of 13 were off by 18%, and the densities of 18 by 19%, both mostly too small. The energies are unchecked. A second, harder search of 55 random layers found a packing over 0.1 eV lower for 3 of them, by up to 0.3 eV (16%). It moved their changes of work function, which depend strongly on the packing, by about 0.14 eV (12%) on average, and by up to 1.6 eV. Finer k-points moved 16 layers' energies by at most 0.02 eV (0.3% on average). The layer is a perfect crystal with at most three molecules in its cell, on a flat face. So small a cell can space the heads unevenly, which overstates a layer's crowding. A real layer has disordered chains, domains and pinholes, and may rebuild the face, as thiolates do on Cu, Ag and Au by binding adatoms. The search started from the stated form of the head, with acidic protons free to move, so another form may be lower. No barrier to forming the layer, or to its falling apart, was calculated. The energies leave out the entropy that a gas loses on binding, and any solvent, so they don't by themselves say which density forms. ", "face": {"name": "bare Al(111)", "made": "The slab was cut from the bulk crystal, with 4 atomic layers. The lowest 2 are held at the bulk's places. It keeps the lattice constants of r²SCAN+rVV10, and was relaxed again in each layer's own cell.", "known_error": "This slab is thin: in single points with six more planes, three layers bound 0.05 to 0.14 eV (3 to 4%) more weakly, and their changes of work function were up to 0.1 eV (8%) more negative."}, "molecule": {"formula": "C₁₈H₃₈O₃S", "smiles": "OS(=O)(=O)CCCCCCCCCCCCCCCCCC", "R": "octadecyl"}, "equation": "R–SO₃H → RSO₃* + ½ H₂", "notation": "* marks what is on the face, and a negative energy is downhill from the clean face and the gas. A tilt is from the face's normal, and the thickness runs from the clean face's highest atom to each molecule's highest, both other than H, and is averaged over the cell's molecules. The change of work function is that of the vacuum level over the face, against that under the slab.", "layers": [{"molecules_per_nm²": 4.84, "area_per_molecule_Å²": 20.7, "molecules_in_the_cell": 1, "k_points": "10×10", "energy_of_the_equation_per_molecule_eV": {"rev-vdW-DF2": -3.42, "r²SCAN+rVV10": -3.5, "optB88-vdW": -4.23, "BEEF-vdW": -2.75}, "energy_per_area_in_rev-vdW-DF2_eV_per_nm²": -16.6, "work_function_of_the_clean_slab_eV": {"rev-vdW-DF2": 4.32, "r²SCAN+rVV10": 4.21, "optB88-vdW": 4.26, "BEEF-vdW": 4.32}, "tilt_of_each_tail_degrees": [36], "thickness_Å": 21.8, "gauche_bonds_within_the_cell's_tails": 0, "each_molecule's_bonds_to_the_face_Å": ["O–Al 1.97, O–Al 1.99"], "packings_relaxed_with_the_potential": 64, "DFT's_other_packings_above_it_eV_per_molecule": [0.0, 0.0]}, {"molecules_per_nm²": 4.15, "area_per_molecule_Å²": 24.1, "molecules_in_the_cell": 2, "k_points": "4×9", "energy_of_the_equation_per_molecule_eV": {"rev-vdW-DF2": -3.54, "r²SCAN+rVV10": -3.55, "optB88-vdW": -4.33, "BEEF-vdW": -3.03}, "energy_per_area_in_rev-vdW-DF2_eV_per_nm²": -14.7, "work_function_of_the_clean_slab_eV": {"rev-vdW-DF2": 4.25, "r²SCAN+rVV10": 4.15, "optB88-vdW": 4.21, "BEEF-vdW": 4.27}, "tilt_of_each_tail_degrees": [43, 43], "thickness_Å": 20.0, "gauche_bonds_within_the_cell's_tails": 0, "each_molecule's_bonds_to_the_face_Å": ["O–Al 1.96, O–Al 1.96", "O–Al 1.95, O–Al 1.95"], "packings_relaxed_with_the_potential": 80, "DFT's_other_packings_above_it_eV_per_molecule": [0.06, 0.18]}, {"molecules_per_nm²": 3.63, "area_per_molecule_Å²": 27.6, "molecules_in_the_cell": 1, "k_points": "7×8", "energy_of_the_equation_per_molecule_eV": {"rev-vdW-DF2": -3.62, "r²SCAN+rVV10": -3.59, "optB88-vdW": -4.38, "BEEF-vdW": -3.28}, "energy_per_area_in_rev-vdW-DF2_eV_per_nm²": -13.1, "work_function_of_the_clean_slab_eV": {"rev-vdW-DF2": 4.27, "r²SCAN+rVV10": 4.17, "optB88-vdW": 4.23, "BEEF-vdW": 4.29}, "tilt_of_each_tail_degrees": [48], "thickness_Å": 18.5, "gauche_bonds_within_the_cell's_tails": 0, "each_molecule's_bonds_to_the_face_Å": ["O–Al 1.93, O–Al 1.95"], "packings_relaxed_with_the_potential": 80, "DFT's_other_packings_above_it_eV_per_molecule": [0.04, 0.21]}], "between_the_densities": {"molecules_per_nm²_with_the_lowest_energy_per_molecule": {"rev-vdW-DF2": 3.63, "r²SCAN+rVV10": 3.63, "optB88-vdW": 3.63, "BEEF-vdW": 3.63}, "one_density_is_within_0.05_eV_of_the_lowest_in_every_method": true, "energy_of_each_added_molecule_eV": {"from 3.63 to 4.15 per nm²": {"rev-vdW-DF2": -3.0, "r²SCAN+rVV10": -3.3, "optB88-vdW": -3.9, "BEEF-vdW": -1.3}, "from 4.15 to 4.84 per nm²": {"rev-vdW-DF2": -2.7, "r²SCAN+rVV10": -3.2, "optB88-vdW": -3.6, "BEEF-vdW": -1.1}}, "note": "An added molecule's energy is a small difference between two layers, which magnifies their errors several times."}, "structure_of_one_layer": {"molecules_per_nm²": 4.84, "cell_Å": [[-4.23, -2.442, 0.0], [0.0, -4.885, 0.0], [0.0, 0.0, 54.0]], "atoms_Å": ["Al -2.82 -3.26 1.00 held", "Al -1.41 -4.07 3.30 held", "Al -0.03 0.02 5.74", "Al -2.79 -3.28 7.92", "Al -1.41 -0.81 1.00 held", "Al 0.00 -1.63 3.30 held", "Al -2.82 -4.92 5.70", "Al -1.40 -0.84 8.26", "Al 0.00 -3.26 1.00 held", "Al -2.82 -1.63 3.30 held", "Al -1.38 -2.43 5.70", "Al 0.03 -3.25 8.23", "O -0.05 -3.42 10.18", "S -0.23 -4.72 10.91", "O -1.30 -5.53 10.24", "O 1.01 -5.45 11.10", "C -0.86 -4.28 12.51", "C 0.13 -3.37 13.23", "C -0.39 -2.91 14.60", "C 0.58 -1.98 15.31", "C 0.10 -1.51 16.68", "C 1.07 -0.56 17.38", "C 0.59 -0.10 18.75", "C 1.57 0.84 19.45", "C 1.10 1.31 20.82", "C 2.08 2.25 21.52", "C 1.61 2.71 22.89", "C 2.58 3.65 23.60", "C 2.10 4.11 24.97", "C 3.07 5.04 25.69", "C 2.57 5.48 27.07", "C 3.53 6.40 27.81", "C 3.01 6.82 29.19", "C 3.98 7.73 29.94", "H -1.02 -5.23 13.03", "H -1.82 -3.79 12.33", "H 0.33 -2.49 12.60", "H 1.10 -3.89 13.36", "H -0.59 -3.80 15.24", "H -1.37 -2.41 14.47", "H 1.56 -2.48 15.42", "H 0.78 -1.10 14.67", "H -0.89 -1.01 16.57", "H -0.09 -2.39 17.33", "H 2.05 -1.07 17.48", "H 1.25 0.32 16.73", "H 0.41 -0.98 19.40", "H -0.39 0.41 18.65", "H 1.76 1.73 18.80", "H 2.56 0.34 19.55", "H 0.92 0.43 21.47", "H 0.12 1.81 20.72", "H 3.06 1.75 21.62", "H 2.26 3.14 20.87", "H 1.42 1.83 23.53", "H 0.62 3.22 22.79", "H 3.56 3.15 23.70", "H 2.77 4.54 22.96", "H 1.92 3.22 25.61", "H 1.12 4.61 24.87", "H 4.05 4.54 25.79", "H 3.25 5.94 25.06", "H 2.37 4.58 27.68", "H 1.59 5.98 26.96", "H 3.73 7.30 27.20", "H 4.51 5.90 27.92", "H 2.04 7.33 29.06", "H 2.80 5.92 29.79", "H 4.20 8.64 29.37", "H 4.94 7.22 30.13", "H 3.56 8.03 30.92"]}, "run_times": ["rev-vdW-DF2 relaxation of a molecule in VASP, with the learned potential PET-MAD-S choosing the steps, 3 runs (60 atoms): 833 to 1,070 s each on 32 vCPUs (AMD EPYC).", "single points of a molecule in VASP, in rev-vdW-DF2, optB88-vdW, BEEF-vdW (60 atoms): 626 s on 32 vCPUs (AMD EPYC).", "single points of a molecule in VASP, in r²SCAN+rVV10 (60 atoms): 760 s on 32 vCPUs (AMD EPYC).", "rev-vdW-DF2 relaxation of a molecule in VASP, with the learned potential PET-MAD-S choosing the steps (2 atoms): 160 s on 8 vCPUs (AMD EPYC).", "single points of a molecule in VASP, in rev-vdW-DF2, optB88-vdW, BEEF-vdW (2 atoms): 206 s on 8 vCPUs (AMD EPYC).", "single points of a molecule in VASP, in r²SCAN+rVV10 (2 atoms): 183 s on 8 vCPUs (AMD EPYC).", "search over packings with the learned potential PET-MAD-S and D3, 2 runs (71 to 75 atoms): 212 to 293 s each on 16 vCPUs (Intel Xeon).", "rev-vdW-DF2 relaxation in VASP, with the learned potential PET-MAD-S choosing the steps, 10 runs (71 to 146 atoms): 1,024 to 19,244 s each on 32 vCPUs (AMD EPYC).", "rev-vdW-DF2 relaxation in VASP, with the learned potential PET-MAD-S choosing the steps, 7 runs (12 to 28 atoms): 351 to 1,128 s each on 16 vCPUs (AMD EPYC, Intel Xeon).", "single points in VASP, in rev-vdW-DF2, optB88-vdW, BEEF-vdW, 4 runs (71 to 146 atoms): 926 to 2,707 s each on 32 vCPUs (AMD EPYC, Intel Xeon).", "single points in VASP, in r²SCAN+rVV10, 6 runs (12 to 146 atoms): 786 to 6,230 s each on 32 vCPUs (AMD EPYC).", "single points in VASP, in rev-vdW-DF2, with spin, 3 runs (71 to 146 atoms): 478 to 1,760 s each on 32 vCPUs (AMD EPYC).", "single points in VASP, in rev-vdW-DF2, optB88-vdW, BEEF-vdW, 4 runs (12 to 28 atoms): 571 to 1,246 s each on 16 vCPUs (AMD EPYC).", "search over packings with the learned potential PET-MAD-S and D3 (146 atoms): 741 s on 32 vCPUs (AMD EPYC)."]}